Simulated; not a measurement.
{"property": "local vibrational modes of a defect", "host": "α-quartz SiO₂", "formula": "SiO2", "defect": "Al on a site of Si paired with C on a site of O", "symbol": "Al_Si–C_O", "charge": "+3", "space_group_of_the_host": "P3_221", "series": ["Local modes of C on a site of O paired with another defect, in α-quartz SiO₂", "Local modes of Al_Si–C_O in α-quartz SiO₂, by charge", "Local modes of Al_Si–C_O(+3) across hosts"], "method": "Every value is calculated by DFT, and not measured, in the plane-wave PAW program VASP 6.6.1, and is in the meta-GGA r²SCAN unless it's under another method's name. The cell has 72 sites, on the lattice of r²SCAN in our DFT code, with one mean-value k-point, a cutoff of 500 eV and the PAW files Al, C_GW_new, O_GW_new and Si. Its charge has a uniform background, and its forces no correction for that. Each run began with a rough one in PBEsol, from neutral atoms, whose mismatch in charge can set off a BRMIX warning there. The form and spin that it starts from were the lowest at this charge in HSE06, in a search of many sites, shapes and spins in our DFT code, on an earlier build, in which this charge is stable for some Fermi levels. That leaves out states whose carrier spreads into the host's bands. Such a search misses a lower form in about 4% of cases. r²SCAN relaxed that start, and moved the light atom (C#1) by ±0.02 Å along three axes. The other force constants began as the perfect supercell's in r²SCAN, with guessed springs for new bonds. Those that a local mode needs were then calculated, by further moves along it, until at least 95% of it lay along calculated moves. That analysis is by our own code. To compare methods, the screened hybrid HSE06 and the GGAs PBEsol and RPBE were each set to relax the defect in that cell, and to move it there along the highest of those modes, up to three (only the highest of a degenerate set), allowing for a small change in their shape. All keep that one lattice. Each method's own would change its values. There is no dispersion term, spin–orbit coupling, temperature or zero-point expansion of the lattice.", "lab_check": "For modes of heavier atoms, r²SCAN passed a check against 45 measured lines in semiconductors, with none in an oxide. It found no mode for one. Its harmonic values of the rest were 2.0% off on average and 9% at worst, and its changes between defects in one host were 8% off, with the right sign in 269 of the 270 that were over 3%. HSE06 was about 2% off, and PBEsol and RPBE 3 to 4% too low. Over both H and heavier atoms, 45 isotope shifts were 4.6% off. Most of the measured lines were read in abstracts, reviews and tables, and no mode in a gap of the host's bands was among them.", "known_error": "In 95 defects in oxides, nitrides and other crystals with wide gaps, a cell of about twice this size changed local modes by 0.5% on average and 2.6% at most, but for one that relaxed otherwise. A 2×2×2 k-mesh changed those of about 120 defects by 0.2% on average and 3% at most. Harder PAW files at 950 eV changed 115 defects' modes by 0.5% on average and 7% at most. Moving every atom changed three defects' by at most 0.2%. A mode near a band's edge can count as local in one cell and not in another, and one can be missed if it's weakly localised, above all in a gap, or if it lies mostly on a displaced neighbour. Under 1,000 cm⁻¹ HSE06's values, which come from its forces, are now and then rough. ", "definitions": "A local mode here lies outside the perfect crystal's phonon bands (over 1% above their top, or in a gap and 2.5% clear of them), and has at least 30% of its kinetic energy on the light atoms and their neighbours. The defect's other atoms may have modes of their own, which are given apart, and only where they were calculated and lie over 2% above the bands. The point group is that of the atoms within about 3 Å of the defect, to 0.05 Å. Modes that it makes degenerate are given as one, at their mean, since the cell's shape and its k-points can split them, and can lower the point group too. Wavenumbers are harmonic unless they're called anharmonic, and are for each element's commonest isotope. Whether a mode shows in infrared absorption or Raman scattering isn't calculated. A light atom's force constants and own wavenumbers are with every other atom held, along its three principal axes, and aren't lines of a spectrum. Its quartiles are those of the wavenumbers among which its kinetic energy along that axis is shared once all atoms move. Inside the host's bands these are rough, since they rest mostly on the perfect crystal's force constants, and are no sharp lines. A small v is a vacancy.", "notes": ["In the search r²SCAN preferred a somewhat different structure, so in r²SCAN this one may be metastable.", "In its shape's description a list of an atom's neighbours stops at twelve, so more can lie within its range of lengths."], "structure_in_r²SCAN": {"shape": "One O lies between the sites, with 1 C at 1.12 Å, 8 O at 2.77 to 3.51 Å, 2 Si at 3.02 to 3.08 Å and 1 Al at 3.25 Å. One C lies 0.56 Å from a 2-fold site of O, with 1 O at 1.12 Å and 1 Si at 1.98 Å. One Al lies between the sites, with 4 O at 1.68 to 1.98 Å and 1 Si at 2.62 Å. A 4-fold site of Si is empty, 1.40 Å from the O, 1.60 Å from the C and 1.99 Å from the Al. A 2-fold site of O is empty, 1.30 Å from the O, 2.27 Å from the C and 2.77 Å from the Al. The two empty sites are 1.62 Å apart.", "point_group": "C1", "atoms_Å": {"C#1": "0.000 0.000 0.000", "O#2": "0.061 0.840 -0.732", "Si#3": "0.249 -1.625 1.100", "Al#4": "-3.095 0.987 -1.485"}, "largest_force_left_eV/Å": 0.008}, "electrons_in_r²SCAN": {"net_spin_μB": 0, "least_gap_within_one_spin_at_the_k_point_eV": 3.68, "energies_of_other_net_spins_above_it_unrelaxed_eV": {"2 μB": 4.89}}, "top_of_the_host's_phonon_bands_in_r²SCAN": "1226 cm⁻¹, from the force constants of a perfect cell of 144 sites. Those lack the long-range field of the longest longitudinal optical waves, which may lie higher, or in a gap. Without that field a gap among the optical bands can also close, and a mode in it then isn't listed.", "local_modes": [{"r²SCAN_wavenumber_cm⁻¹": 2340, "degeneracy": 1, "lies": "91% above the host's phonon bands", "motion": "It mainly stretches O#2–C#1.", "shares_of_its_kinetic_energy": {"C#1": 0.59, "O#2": 0.41}, "moves_for_a_longest_of_1": {"C#1": "-0.04 -0.75 0.66", "O#2": "0.04 0.54 -0.47"}, "changes_of_bonds_with_those_moves": {"C#1–O#2": 1.72, "C#1–Si#3": -1.0}, "direction_of_C#1's_move": "49° from the c axis", "isotopes_in_r²SCAN": [{"change": "¹³C in place of ¹²C at C#1", "wavenumber_cm⁻¹": 2286, "shift_cm⁻¹": -54.1}, {"change": "¹⁸O in place of ¹⁶O at O#2", "wavenumber_cm⁻¹": 2286, "shift_cm⁻¹": -53.5}], "by_method_cm⁻¹": {"r²SCAN": 2340, "HSE06": 2418, "PBEsol": 2295, "RPBE": 2276}, "methods'_range_as_%_of_their_mean": 6.1}], "light_atoms_in_r²SCAN": [{"atom": "C#1", "neighbours_Å": {"O#2": 1.116, "Si#3": 1.978}, "angle_between_them_°": 167, "principal_axes": [{"axis": "0.04 0.75 -0.65", "force_constant_eV/Å²": 144.8, "own_wavenumber_cm⁻¹": 1812, "quartiles_cm⁻¹": [330, 2340, 2340]}, {"axis": "0.17 -0.65 -0.74", "force_constant_eV/Å²": 5.56, "own_wavenumber_cm⁻¹": 355, "quartiles_cm⁻¹": [310, 380, 410]}, {"axis": "0.98 0.08 0.16", "force_constant_eV/Å²": 4.54, "own_wavenumber_cm⁻¹": 321, "quartiles_cm⁻¹": [280, 330, 340]}]}], "bonds_by_method_Å": {"C#1–O#2": {"r²SCAN": 1.116, "HSE06": 1.11, "PBEsol": 1.123, "RPBE": 1.126}}, "host_crystal": {"primitive_cell_Å": ["4.9192 0.0000 0.0000", "-2.4596 4.2602 0.0000", "0.0000 0.0000 5.4160"], "supercell_matrices": {"72 sites": [[-1, -2, -1], [1, 2, -1], [2, 0, -1]]}}, "run_times": ["r²SCAN relaxation, force constants and local modes, in VASP, in the small cell (72 atoms): 1,772 s on 16 vCPUs (Intel Xeon).", "HSE06 relaxation and displacements, in VASP, in the small cell (72 atoms): 3,653 s on 16 vCPUs (AMD EPYC).", "PBEsol relaxation and displacements, in VASP, in the small cell (72 atoms): 1,214 s on 16 vCPUs (AMD EPYC).", "RPBE relaxation and displacements, in VASP, in the small cell (72 atoms): 717 s on 16 vCPUs (AMD EPYC).", "r²SCAN single point at another spin, in VASP, in the small cell (72 atoms): 498 s on 16 vCPUs (AMD EPYC)."]}